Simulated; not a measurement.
{"film": "amorphous In–Ga–Zn oxide (In:Ga:Zn = 2:1:2)", "defect": "an added N₂ molecule", "series": "N₂ molecules in amorphous In–Ga–Zn oxide (In:Ga:Zn = 2:1:2), from site to site", "method": "Plane-wave PAW DFT in our DFT code, at the one k-point (¼, ¼, ¼) and at the film's own fixed lattice. r²SCAN found the structures, with the middle of a smooth cutoff at 330 eV in the searches and then at 540 eV. HSE06, DD-PBE0 and HISS are single points at those structures, at 510 eV. DD-PBE0 has 1/ε∞ = 0.265 of exact exchange, by the film's calculated ε∞, and HISS is a double range-separated hybrid. An even number of electrons was relaxed without spin, and then tested for a lower magnetic state in r²SCAN, but not in the hybrids. \"HSE06, relaxed\" is no single point, but has each structure converged again in HSE06. At each charge DFT relaxed starting structures about the site. Where a first round of those gave a form of the wanted sort, with an even number of electrons, a learned potential proposed more. The lowest form of that sort was taken, which needn't be the lowest in the cell. Where hops were searched, it then settled, step by step, into any lower minimum that it reaches with its charge kept, either over less than 0.2 eV or, if that minimum is no hop away, by a way no higher than its lowest hop. The film wasn't annealed about it. Only whole, neutral N₂ was searched. The first starts lay within about 3.5 Å of the chosen O, and were followed wherever they relaxed to. No dispersion correction was added, which would lower a molecule's energy in the film. Its turning and rattling are treated as harmonic vibrations, which is crude in a wide void. A hop moves the defect by over 1.5 Å, or changes which anions are bonded to each other. It keeps its charge all the way, and in r²SCAN has a barrier back of at least 0.15 eV. Ways on which the charge leaves for a band weren't aimed at, and don't count. A hop may only cross the void that it's in, and leaving that can take several times as much, so the lowest doesn't show how mobile it is. It starts beside its cell's widest void, so the barriers to leaving that are probably higher than those between narrower places. A hop's barrier is r²SCAN's highest saddle over the start, with no zero-point energy or correction for images. Where it has several, those within 0.1 eV of that one were tested too, and some lower ones, as where its prefactor is large. Its rate adds the waiting time over any of them that lengthens the wait by a quarter or more in some method. An untested one may still be the slowest. A rate is along that one way, and counts no time in any minimum but the start. A hop's end may fall further. A single hop may be undone, so these aren't the activation energies of diffusion. Climbing-image nudged elastic bands (NEBs) ran towards the likeliest neighbouring minima. A saddle was sought at each hump, and any that converged was relaxed down both sides, until saddles, or NEBs with no hump, joined the two ends, or a few rounds had run. The lowest hops found are given, with each sort of end in turn. Rates are from harmonic transition-state theory with quantum modes and no thermal expansion, times Skodje and Truhlar's tunnelling factor for a parabolic barrier. A prefactor is one saddle's rate divided by exp(−barrier/kT), so it includes the zero-point energy, which the barrier leaves out. Every method's rate has r²SCAN's prefactor, in which any other mode within 15 cm⁻¹ of zero counts as 15. The modes are the whole cell's, at the lower cutoff. Structures and charges are r²SCAN's. A way that was still unjoined after a few rounds of NEBs was dropped, unless those put it under every joined hop, in which case more were run. In, Ga and Zn count as bonded to O, F or N within 2.65, 2.35 and 2.5 Å, and to Cl within 0.35 more. Two anions are bonded within 2.1 Å, or 2.3 with Cl. A metal's count of O leaves out an added O₂. Its bond to O is broken or made if it passes that length by 0.15 Å on both sides.", "film's_making": "The film is modelled by 7 cubic, periodic and stoichiometric cells of 161 atoms, with no surface and no hydrogen of their own. A learned potential cooled each from a melt, at 10 K/ps from 1,900 to 700 K, at no pressure. 1 more of this film's cells was dropped for beginning to crystallise. r²SCAN relaxed the cells to zero pressure, though a cube keeps a shear stress of about 1 GPa, and aged them: it put a vacancy (neutral, and +2) or a proton at each O, or a hydride beside each metal atom, relaxed, undid that and relaxed again, and kept any form that was over 0.04 eV lower with no O–O or metal–metal bond. A wider search can still find lower ones. A sputtered or ALD film isn't made so, and its structure may differ.", "known_errors": "At 14 sites of seven such defects in two compositions, r²SCAN's search was repeated with about twice the starts and paths. Two, of F and Cl in an O's place, found lower starts and hadn't ended. Of the others' 14 lowest barriers, eight stayed within 0.05 eV, and six fell, by 3 to 23%, so a lower hop is often missed. Converged again in cells four times as large, in r²SCAN at the lower cutoff, 13 barriers moved by 0.06 eV (root mean square; 4% of their mean), and one of them by about 20%. Another, which moves 26 atoms, didn't converge there. At the same structures, 94 r²SCAN barriers, none of them O₂'s, differed in VASP by 0.05 eV (root mean square; 4% of their mean), and the oxide ion's by 9%. Against the RPA at the same structures, 131 barriers of F, Cl, N₂ and the oxide ion differed by 8% in r²SCAN, 4% in HSE06, 5% in DD-PBE0 and 14% in HISS (root mean squares, over their mean of 1.3 eV). These defects' prefactors weren't tested, and nor was the harmonic approximation.", "lab_check": "We know of no measured barrier or rate that is surely this defect's, so these values are unchecked.", "cell": {"atoms": "In28 Ga14 Zn28 O91", "side_Å": 12.71, "film's_density_g/cm³": 6.03}, "site": "cell 2, site 118, an O that was chosen beside its cell's widest void", "charges": [{"charge": "0", "start": {"it_is": "an N₂ molecule", "bonds": ["N–N at 1.098 Å"], "its_anions": [{"atom": "N", "its_metals_(and_how_many_O_each_has)": "none", "Bader_charge_e": -0.06}, {"atom": "N", "its_metals_(and_how_many_O_each_has)": "none", "Bader_charge_e": -0.06}]}, "search": "12 relaxations at neighbouring places, 8 NEBs and 7 saddles, some of which may be the same", "hops": [{"hop": "N₂ moves to another place", "its_move_Å": 3.92, "saddles_on_the_way": 2, "film's_change": {"furthest_move": "N by 4.29 Å", "move_over_0.5_Å": "2 N", "bonds_made": "1 Zn–O"}, "saddle": {"its_unstable_mode_moves_most": "N", "bonds": ["N–N at 1.098 Å"], "its_anions": [{"atom": "N", "its_metals_(and_how_many_O_each_has)": "none", "Bader_charge_e": -0.03}, {"atom": "N", "its_metals_(and_how_many_O_each_has)": "none", "Bader_charge_e": -0.04}], "atoms_within_3.5_Å_of_the_moving_N_xyz": "N 0.00 0.00 0.00; N 0.19 0.66 -0.85; O -0.12 -2.02 -1.44; Zn -1.47 1.91 0.75; O -2.41 0.76 -0.89; O 0.27 2.21 1.51; O 2.67 0.32 -0.96; In 2.39 1.60 0.73; In 2.01 -1.94 -1.05; O -2.50 -1.71 1.17; O 2.09 -2.29 1.01; In -1.71 -2.85 -0.39; O 2.34 0.52 2.43; Zn -3.39 -0.10 0.48; In -2.13 -0.38 -2.70", "imaginary_wavenumber_cm⁻¹": 89}, "end": {"it_is": "an N₂ molecule", "bonds": ["N–N at 1.096 Å"], "its_anions": [{"atom": "N", "its_metals_(and_how_many_O_each_has)": "none", "Bader_charge_e": -0.05}, {"atom": "N", "its_metals_(and_how_many_O_each_has)": "In at 2.65 Å (5 O)", "Bader_charge_e": -0.07}]}, "end_over_the_start_eV": {"r²SCAN": 0.18, "HSE06": 0.11, "DD-PBE0": 0.1, "HISS": 0.0, "HSE06, relaxed": 0.11}, "barrier_eV": {"r²SCAN": 0.82, "HSE06": 0.73, "DD-PBE0": 0.72, "HISS": 0.67, "HSE06, relaxed": 0.73}, "barrier's_range_across_methods": {"eV": 0.15, "percent_of_their_mean": 20}, "zero-point_change_eV": 0.02, "rates": {"100 °C": {"prefactor_THz": 6.2, "log10_of_the_rate_per_second": {"r²SCAN": 1.8, "HSE06": 2.9, "DD-PBE0": 3.0, "HISS": 3.8, "HSE06, relaxed": 3.0}, "range_in_decades": 2.0}, "250 °C": {"prefactor_THz": 7.1, "log10_of_the_rate_per_second": {"r²SCAN": 5.0, "HSE06": 5.8, "DD-PBE0": 5.9, "HISS": 6.4, "HSE06, relaxed": 5.8}, "range_in_decades": 1.4}, "400 °C": {"prefactor_THz": 7.6, "log10_of_the_rate_per_second": {"r²SCAN": 6.8, "HSE06": 7.4, "DD-PBE0": 7.5, "HISS": 7.9, "HSE06, relaxed": 7.4}, "range_in_decades": 1.1}}}], "barriers_of_the_other_hops_that_were_found,_in_r²SCAN_at_the_lower_cutoff_eV": [2.14, 2.8]}], "note_on_the_runs": "A run of rough relaxations has up to four, with the time of all and the steps of the longest.", "run_times": ["rough r²SCAN relaxations of a search, in our DFT code, 3 runs (163 atoms): 522 to 1,978 s each on 4 vCPUs (AMD EPYC, AMD EPYC 9755, Intel Xeon).", "rough r²SCAN bands, with their saddles and descents, in our DFT code, 8 runs (163 atoms): 592 to 5,731 s each on 4 vCPUs (AMD EPYC, AMD EPYC 9755, Intel Xeon).", "r²SCAN saddle search and single point, in our DFT code (163 atoms): 289 s on 8 vCPUs (Intel Xeon).", "single points in HSE06, DD-PBE0, HISS, with the search for lower states, in our DFT code (163 atoms): 38 s on one H100.", "HSE06 saddle search and single point, in our DFT code (163 atoms): 31 s on one H100.", "r²SCAN relaxation and single point, in our DFT code (163 atoms): 161 s on 8 vCPUs (AMD EPYC).", "single points in HSE06, DD-PBE0, HISS, with the search for lower states, in our DFT code (163 atoms): 696 s on 16 vCPUs (AMD EPYC).", "HSE06 relaxation and single point, in our DFT code (163 atoms): 511 s on 16 vCPUs (AMD EPYC).", "the whole cell's rough r²SCAN force constants, by finite differences, in our DFT code, 2 runs (163 atoms): 22,071 to 22,595 s each on 4 vCPUs (Intel Xeon)."]}